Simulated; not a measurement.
{"material": "Fm-3m PbS(111) on R-3c Ga₂O₃(0001)", "family": "junctions of semiconductors and insulators", "design": {"substrate": "Ga2O3 R-3c", "film": "PbS", "fit": 1}, "method": "One abrupt interface between two stoichiometric slabs in vacuum, at 0 K, with the film strained to the substrate. Indices are on the axes of each space group's standard setting. Each crystal was relaxed beforehand in r²SCAN+rVV10 in VASP. The learned potential PET-MAD ranked its faces and endings, and with D3 chose the arrangement, and but for magnetic metals and some other magnets set the film's thinning and inner displacements and each slab's far face, which DFT holds as they are. r²SCAN+rVV10 in our DFT code (PAW, 480 eV, dipole correction) relaxed up to 6 Å on each side of the interface, and the same atoms of each slab alone, for up to three pairs of endings. The values are those of the pair with the highest work of separation less the cost of its two cuts, which is the potential's less what the bare slabs gain in DFT. Band edges are those of the unstrained bulk crystals in HSE06, plus any spin–orbit shift, lined up by the atoms' potentials in each slab's middle, and followed to the interface along any field there. The spin–orbit shifts of PbS are HSE06's own, on that build. They're how far the whole zone's edges move, against the mean potential, when the coupling is turned on. The spin–orbit shifts of Ga₂O₃ are from r²SCAN in VASP.", "check_against_measurements": {"summary": "The valence offsets were compared with published measurements on 103 pairs, whatever face was measured, and the conduction offsets on 40, many of them derived from measured gaps. They were 0.91 and 0.93 eV off (root mean square). Half of the valence offsets were within 0.38 eV, but 19 missed by over 1 eV, and the worst by 3.9 eV. Sorted afterwards, those with a face that is said to be made neutral by a partly filled plane, or with a warning of a field, did no better than predicting no change, and those with a gap of over 6 eV were about 1.2 eV off. The work and the dipole are unchecked. About a fifth of the library was added after this comparison: most of its magnets, ordered alloys and semimetals, every crystal of over 24 atoms, and those with Pr, Nd or a noble gas.", "properties": {"valence offset": {"bar": "missed, with a mean error in a change of 0.92 eV, against a bar of 0.35 and 1.76 for predicting no change", "least_change_taken_as_resolved": "0.95 eV"}, "conduction offset": {"bar": "missed, with a mean error in a change of 0.70 eV, against a bar of 0.35 and 1.42 for predicting no change", "least_change_taken_as_resolved": "0.95 eV"}}}, "known_limit": "Our DFT code often warns that a k-mesh, which is shifted off Γ, lacks the crystal's symmetry. For 107 bulk crystals with that warning, the HSE06 gaps were within 0.1 eV of VASP's. Its effect on the slabs is untested.", "warnings": ["Nothing tests how far the two crystals would react in time, or whether this interface could be grown. Other faces, endings or oxygen contents can give very different values."], "caution": "Some of these results are doubtful; see the notes after them.", "substrate": {"formula": "Ga2O3", "space_group": "R-3c", "lattice_lengths_A": [4.985, 4.985, 13.421], "face": "(0001)", "cells_in_the_ending": 1, "outer_planes_before_relaxing": "Ga, O₃ at 0.8 Å, Ga at 1.6 Å, Ga at 2.2 Å", "on_the_relaxed_bare_face": "each element's outermost atom lies at a depth of 0.0 Å for Ga and 0.1 Å for O", "hse06_gap_eV": 4.63, "r2scan_rvv10_gap_without_spin_orbit_coupling_eV": 3.53, "spin_orbit_coupling_included": true, "bare_ionisation_energy_eV": 7.95, "bare_electron_affinity_eV": 3.31}, "film": {"formula": "PbS", "space_group": "Fm-3m", "lattice_lengths_A": [5.944, 5.944, 5.944], "face": "(111)", "cells_in_the_ending": 2, "outer_planes_before_relaxing": "Pb, S₂ at 1.7 Å", "on_the_relaxed_bare_face": "each element's outermost atom lies at a depth of 0.0 Å for Pb and 1.3 Å for S", "note": "The lattice lengths are the unstrained crystal's, and the bare levels the strained film's.", "hse06_gap_eV": 0.3, "r2scan_rvv10_gap_without_spin_orbit_coupling_eV": 0.59, "spin_orbit_coupling_included": true, "bare_ionisation_energy_eV": 4.08, "bare_electron_affinity_eV": 3.78}, "fit": "4 cells of PbS(111) on 3 of Ga₂O₃(0001), with [10-1] along [10-10], in 64.6 Å² and 176 atoms; the film is strained by +2.7% and +2.7% in the plane and −3.2% along its normal", "values": {"valence_offset_eV": 2.75, "conduction_offset_eV": -1.58, "work_of_separation_J_per_m2": 1.02, "shortest_distance_across_A": 2.3, "interface_dipole_eV": -1.11, "alignment": "straddling (type I), with the lower conduction edge in PbS and the higher valence edge in PbS"}, "standard_errors": {}, "definitions": {"valence_offset_eV": "The film's valence edge less the substrate's.", "conduction_offset_eV": "The film's conduction edge less the substrate's.", "work_of_separation_J_per_m2": "The energy to part the interface into two relaxed slabs, with the film still strained.", "shortest_distance_across_A": "The shortest distance between an atom of the substrate and one of the film.", "interface_dipole_eV": "How far joining raises the film's levels against the substrate's, from where a common vacuum level puts them."}, "search": ["the learned potential PET-MAD, with D3's dispersion, relaxed 32 placings, and has a work of separation of 1.01 J/m² for this one", "Ga₂O₃ ends, before relaxing and in one cell of its face, in Ga, O₃ at 0.8 Å, Ga at 1.6 Å, Ga at 2.2 Å", "PbS(111) is made neutral by a partly filled outer plane, and ends, before relaxing and in 2 cells of its face, in Pb, S₂ at 1.7 Å"], "other_endings": [], "bonding": "shortest distance across 2.30 Å (S–Ga, the film's atom first); contacts within 1.17 times their covalent radii and 0.7 Å of both atoms' shortest: S–Ga 4.6 per nm² at 2.30–2.33 Å, Pb–O 4.6 per nm² at 2.41–2.45 Å", "structure": {"cell_A": [[0.0, 8.635, 0.0], [-7.478, -4.318, 0.0], [0.0, 0.0, 53.76]], "symbols": "Ga O O O Ga Ga O O O Ga Ga O O O Ga Ga O O O Ga Ga O O O Ga Ga O O O Ga Ga O O O Ga Ga O O O Ga Ga O O O Ga Ga O O O Ga Ga O O O Ga Ga O O O Ga Ga O O O Ga Ga O O O Ga Ga O O O Ga Ga O O O Ga Ga O O O Ga Ga O O O Ga Ga O O O Ga Ga O O O Ga Ga O O O Ga Ga O O O Ga Ga O O O Ga Ga O O O Ga Pb S S Pb Pb S S Pb Pb S S Pb Pb S S Pb Pb S S Pb Pb S S Pb Pb S S Pb Pb S S Pb Pb S S Pb Pb S S Pb Pb S S Pb Pb S S Pb Pb S S Pb Pb S S Pb", "substrate_atoms": 120, "positions_from_the_learned_potential_A": [[-4.99, 2.88, 6.63], [-3.22, 2.94, 6.76], [-5.92, 4.38, 6.77], [-0.83, 1.32, 6.77], [-2.49, 1.44, 7.65], [-2.49, 4.32, 8.01], [-1.73, 2.78, 9.0], [-4.03, 1.43, 9.01], [-1.72, 0.11, 9.0], [-4.99, 2.88, 9.86], [-2.49, 1.44, 10.42], [-5.74, 1.57, 11.25], [-3.47, 2.88, 11.25], [-5.74, 4.19, 11.25], [-2.49, 4.32, 12.08], [-4.99, 2.88, 12.67], [-4.23, 1.31, 13.49], [-4.01, 4.32, 13.49], [-1.74, 3.01, 13.49], [-2.49, 1.44, 14.32], [-2.49, 4.32, 14.9], [-3.25, 0.13, 15.73], [-0.98, 1.44, 15.73], [-3.25, 2.75, 15.73], [-4.99, 2.88, 16.55], [-2.49, 1.44, 17.14], [-4.23, 4.19, 17.97], [-6.5, 2.88, 17.98], [-4.23, 1.56, 17.97], [-2.5, 4.31, 18.76], [-4.98, 2.86, 19.37], [-3.27, 3.0, 20.21], [-5.93, 4.31, 20.24], [-0.75, 1.33, 20.22], [-2.51, 1.45, 21.19], [-2.49, 4.37, 21.54], [-1.87, 2.85, 22.41], [-4.09, 1.36, 22.48], [-1.6, 0.19, 22.42], [-4.9, 2.89, 22.97], [-0.0, 2.88, 6.63], [-5.71, -1.38, 6.76], [-0.94, 4.38, 6.77], [-3.32, 5.63, 6.77], [-4.99, 5.76, 7.65], [-4.99, 0.0, 8.01], [-4.22, -1.54, 9.0], [-6.53, -2.88, 9.01], [-4.21, 4.42, 9.0], [-0.0, 2.88, 9.86], [-4.99, -2.88, 10.42], [-0.76, 1.57, 11.25], [-5.97, -1.44, 11.25], [-0.76, 4.19, 11.25], [-4.99, -0.0, 12.08], [-0.0, 2.88, 12.67], [-6.72, -3.01, 13.49], [-6.5, -0.0, 13.49], [-4.23, -1.31, 13.49], [-4.99, 5.76, 14.32], [-4.99, -0.0, 14.9], [-5.74, 4.45, 15.73], [-3.47, 5.76, 15.73], [-5.74, -1.57, 15.73], [-0.0, 2.88, 16.55], [-4.99, 5.76, 17.14], [-6.72, -0.13, 17.98], [-1.51, 2.88, 17.97], [-6.71, -2.75, 17.98], [-4.98, -0.0, 18.78], [-0.0, 2.87, 19.37], [-5.74, -1.34, 20.24], [-0.97, 4.33, 20.2], [-3.25, 5.66, 20.22], [-4.97, 5.76, 21.09], [-5.01, -0.01, 21.58], [-4.17, -1.49, 22.48], [-6.48, -2.95, 22.5], [-4.16, 4.5, 22.48], [-0.18, 2.71, 22.97], [-2.49, 7.2, 6.63], [-0.73, 7.26, 6.76], [-3.43, 0.06, 6.77], [-5.82, 1.32, 6.77], [-0.0, 5.76, 7.65], [-0.0, 0.0, 8.01], [-6.71, 2.78, 9.0], [-1.54, 5.75, 9.01], [-6.7, 0.11, 9.0], [-2.49, -1.44, 9.86], [-0.0, 5.76, 10.42], [-3.25, 5.89, 11.25], [-0.98, 7.2, 11.25], [-3.25, -0.13, 11.25], [-0.0, 8.64, 12.08], [-2.49, 7.2, 12.67], [-1.74, 5.63, 13.49], [-1.51, -0.0, 13.49], [-6.72, 3.01, 13.49], [-0.0, 5.76, 14.32], [-0.0, 8.64, 14.9], [-0.76, 4.45, 15.73], [-5.97, 1.44, 15.73], [-0.76, 7.07, 15.73], [-2.49, 7.2, 16.55], [-0.0, 5.76, 17.14], [-1.74, -0.13, 17.97], [-4.0, -1.44, 17.98], [-1.74, 5.89, 17.97], [-0.0, 0.01, 18.77], [-2.49, -1.42, 19.37], [-0.74, 7.3, 20.2], [-3.46, 0.01, 20.23], [-5.77, 1.3, 20.22], [-0.01, 5.74, 21.07], [-7.44, 4.29, 21.54], [-6.71, 2.73, 22.47], [-1.52, 5.76, 22.46], [-6.72, -0.04, 22.48], [-2.4, -1.31, 22.98], [-3.5, 2.15, 47.13], [-4.68, 4.3, 45.83], [-1.37, 6.46, 45.64], [-2.38, -0.02, 44.06], [-6.16, 2.15, 44.06], [-3.81, 2.14, 42.36], [-7.3, 4.3, 42.43], [-1.19, 6.46, 40.72], [-4.93, 4.3, 40.72], [-2.43, -0.01, 39.06], [-6.17, 2.15, 39.06], [-7.42, 4.3, 37.4], [-3.68, 2.15, 37.4], [-1.19, 6.46, 35.74], [-4.93, 4.3, 35.74], [-6.17, 2.15, 34.08], [-2.43, 4.3, 34.08], [-7.42, 4.3, 32.42], [-3.68, 2.15, 32.42], [-4.93, 4.3, 30.75], [-1.19, 6.46, 30.75], [-6.02, 2.14, 29.04], [-2.44, 4.32, 29.33], [-3.83, 2.06, 27.3], [-0.19, 0.06, 26.76], [-5.36, 3.29, 25.25], [-2.01, 7.22, 25.27], [-7.34, 1.3, 24.35], [-3.5, 6.46, 47.13], [-4.68, -0.02, 45.83], [-1.37, 2.14, 45.64], [-2.38, 4.3, 44.06], [-6.16, -2.17, 44.06], [-3.81, -2.17, 42.36], [-7.3, -0.02, 42.43], [-1.19, 2.15, 40.72], [-4.93, -0.01, 40.72], [-2.43, 4.3, 39.06], [-6.17, -2.17, 39.06], [-7.42, -0.01, 37.4], [-3.68, 6.46, 37.4], [-1.19, 2.15, 35.74], [-4.93, -0.01, 35.74], [-6.17, -2.17, 34.08], [-2.43, -0.01, 34.08], [-7.42, -0.01, 32.42], [-3.68, 6.46, 32.42], [-4.93, -0.01, 30.75], [-1.19, 2.15, 30.75], [-6.26, -2.11, 29.06], [-2.44, -0.11, 29.01], [-3.71, -2.04, 27.56], [-7.28, -0.09, 27.52], [-4.96, -0.05, 26.12], [-0.4, 2.38, 25.27], [-5.03, -2.66, 24.38]], "relaxed_positions_A": [[-4.99, 2.88, 6.63], [-3.22, 2.94, 6.76], [-5.92, 4.38, 6.77], [-0.83, 1.32, 6.77], [-2.49, 1.44, 7.65], [-2.49, 4.32, 8.01], [-1.73, 2.78, 9.0], [-4.03, 1.43, 9.01], [-1.72, 0.11, 9.0], [-4.99, 2.88, 9.86], [-2.49, 1.44, 10.42], [-5.74, 1.57, 11.25], [-3.47, 2.88, 11.25], [-5.74, 4.19, 11.25], [-2.49, 4.32, 12.08], [-4.99, 2.88, 12.67], [-4.23, 1.31, 13.49], [-4.01, 4.32, 13.49], [-1.74, 3.01, 13.49], [-2.49, 1.44, 14.32], [-2.49, 4.32, 14.9], [-3.25, 0.13, 15.73], [-0.98, 1.44, 15.73], [-3.25, 2.75, 15.73], [-4.99, 2.88, 16.55], [-2.49, 1.44, 17.14], [-4.23, 4.19, 17.96], [-6.5, 2.88, 17.96], [-4.24, 1.56, 17.96], [-2.5, 4.31, 18.76], [-4.98, 2.86, 19.37], [-3.27, 3.0, 20.18], [-5.94, 4.31, 20.22], [-0.75, 1.33, 20.2], [-2.52, 1.45, 21.19], [-2.49, 4.37, 21.53], [-1.85, 2.84, 22.38], [-4.09, 1.38, 22.44], [-1.61, 0.18, 22.38], [-4.91, 2.89, 22.97], [-0.0, 2.88, 6.63], [-5.71, -1.38, 6.76], [-0.94, 4.38, 6.77], [-3.32, 5.63, 6.77], [-4.99, 5.76, 7.65], [-4.99, 0.0, 8.01], [-4.22, -1.54, 9.0], [-6.53, -2.88, 9.01], [-4.21, 4.42, 9.0], [-0.0, 2.88, 9.86], [-4.99, -2.88, 10.42], [-0.76, 1.57, 11.25], [-5.97, -1.44, 11.25], [-0.76, 4.19, 11.25], [-4.99, 0.0, 12.08], [0.0, 2.88, 12.67], [-6.72, -3.01, 13.49], [-6.5, 0.0, 13.49], [-4.23, -1.31, 13.49], [-4.99, 5.76, 14.32], [-4.99, 0.0, 14.9], [-5.74, 4.45, 15.73], [-3.47, 5.76, 15.73], [-5.74, -1.57, 15.73], [0.0, 2.88, 16.55], [-4.99, 5.76, 17.14], [-6.72, -0.14, 17.97], [-1.51, 2.88, 17.95], [-6.72, -2.75, 17.96], [-4.98, -0.0, 18.78], [-0.0, 2.88, 19.38], [-5.74, -1.34, 20.22], [-0.97, 4.34, 20.18], [-3.26, 5.65, 20.2], [-4.97, 5.76, 21.1], [-5.01, -0.01, 21.57], [-4.18, -1.49, 22.47], [-6.49, -2.94, 22.47], [-4.17, 4.49, 22.45], [-0.17, 2.72, 22.97], [-2.49, 7.2, 6.63], [-0.73, 7.26, 6.76], [-3.43, 0.06, 6.77], [-5.82, 1.32, 6.77], [-0.0, 5.76, 7.65], [-0.0, 0.0, 8.01], [-6.71, 2.78, 9.0], [-1.54, 5.75, 9.01], [-6.7, 0.11, 9.0], [-2.49, -1.44, 9.86], [-0.0, 5.76, 10.42], [-3.25, 5.89, 11.25], [-0.98, 7.2, 11.25], [-3.25, -0.13, 11.25], [0.0, 8.64, 12.08], [-2.49, 7.2, 12.67], [-1.74, 5.63, 13.49], [-1.51, 0.0, 13.49], [-6.72, 3.01, 13.49], [0.0, 5.76, 14.32], [0.0, 8.64, 14.9], [-0.76, 4.45, 15.73], [-5.97, 1.44, 15.73], [-0.76, 7.07, 15.73], [-2.49, 7.2, 16.55], [0.0, 5.76, 17.14], [-1.74, -0.13, 17.96], [-4.0, -1.44, 17.96], [-1.74, 5.89, 17.96], [-0.0, 0.01, 18.77], [-2.49, -1.42, 19.37], [-0.74, 7.3, 20.18], [-3.46, 0.01, 20.21], [-5.78, 1.3, 20.2], [-0.01, 5.74, 21.09], [-7.44, 4.29, 21.53], [-6.71, 2.74, 22.45], [-1.53, 5.76, 22.44], [-6.72, -0.03, 22.45], [-2.4, -1.32, 22.99], [-3.51, 2.15, 47.11], [-4.69, 4.31, 45.81], [-1.37, 6.47, 45.62], [-2.39, -0.01, 44.04], [-6.16, 2.15, 44.04], [-3.81, 2.15, 42.34], [-7.3, 4.31, 42.42], [-1.19, 6.47, 40.7], [-4.93, 4.31, 40.7], [-2.44, -0.01, 39.04], [-6.18, 2.15, 39.04], [-7.42, 4.31, 37.38], [-3.68, 2.15, 37.38], [-1.19, 6.47, 35.72], [-4.93, 4.31, 35.72], [-6.18, 2.15, 34.06], [-2.44, 4.31, 34.06], [-7.42, 4.31, 32.4], [-3.68, 2.15, 32.4], [-4.93, 4.31, 30.74], [-1.19, 6.47, 30.74], [-6.04, 2.17, 28.97], [-2.44, 4.32, 29.3], [-3.81, 2.05, 27.29], [-0.19, 0.05, 26.8], [-5.37, 3.28, 25.23], [-2.0, 7.22, 25.26], [-7.33, 1.29, 24.37], [-3.51, 6.47, 47.11], [-4.69, -0.01, 45.81], [-1.37, 2.15, 45.62], [-2.39, 4.31, 44.04], [-6.16, -2.17, 44.04], [-3.81, -2.17, 42.34], [-7.3, -0.01, 42.42], [-1.19, 2.15, 40.7], [-4.93, -0.01, 40.7], [-2.44, 4.31, 39.04], [-6.18, -2.17, 39.04], [-7.42, -0.01, 37.38], [-3.68, 6.47, 37.38], [-1.19, 2.15, 35.72], [-4.93, -0.01, 35.72], [-6.18, -2.17, 34.06], [-2.44, -0.01, 34.06], [-7.42, -0.01, 32.4], [-3.68, 6.47, 32.4], [-4.93, -0.01, 30.74], [-1.19, 2.15, 30.74], [-6.27, -2.13, 29.02], [-2.43, -0.12, 28.96], [-3.72, -2.06, 27.56], [-7.29, -0.08, 27.52], [-4.97, -0.05, 26.1], [-0.37, 2.38, 25.24], [-5.03, -2.63, 24.41]], "largest_force_eV_per_A": 0.049}, "notes_on_the_results": {"warnings": ["PbS's bare levels, and so the dipole, are those of its partly filled plane, and may be far from a real surface's. So may the line-up, where the crystals hardly bond.", "Spin–orbit coupling may close or invert PbS's gap, so its edges may be out by a few tenths of an eV.", "The joined cell has rearranged, moving an atom of Pb in PbS by 1.5 Å, and another search could end elsewhere.", "The comparison with measurements had no search of the whole zone, and took every spin–orbit shift from r²SCAN, so it doesn't test how the edges of PbS are found here."]}, "run_times": ["structure search with the learned potential PET-MAD and D3 (176 atoms): 615 s on 16 vCPUs (AMD EPYC).", "r²SCAN+rVV10 potentials and edges of a bulk crystal in our DFT code, 2 runs (2 to 10 atoms): 5 s each on 16 vCPUs (AMD EPYC).", "HSE06 band edges of a bulk crystal in our DFT code, 2 runs (2 to 10 atoms): 7 to 8 s each on 16 vCPUs (AMD EPYC).", "r²SCAN+rVV10 relaxation of a slab in our DFT code, 3 runs (56 to 176 atoms): 76 to 581 s each on 16 vCPUs (AMD EPYC, Intel Xeon).", "r²SCAN+rVV10 single point of a slab in our DFT code (176 atoms): 255 s on 60 vCPUs (Intel Xeon).", "r²SCAN+rVV10 single point of a slab in our DFT code, 2 runs (56 to 120 atoms): 71 to 85 s each on 16 vCPUs (AMD EPYC, Intel Xeon).", "HSE06 band edges of Ga₂O₃, at listed points and over the zone, in our DFT code (10 atoms): 16 s on 16 vCPUs (Intel Xeon).", "HSE06 band edges of PbS, at listed points and over the zone, in our DFT code (2 atoms): 9 s on 16 vCPUs (AMD EPYC).", "HSE06 band edges of PbS over the zone, without and with spin–orbit coupling, each started from r²SCAN, in our DFT code (2 atoms): 54 s on 16 vCPUs (Intel Xeon)."]}